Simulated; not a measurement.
{"title": "Ordered monolayers of R–COOH (R = octadecyl) on bare CoSi₂(111), ending in a Si–Co–Si trilayer", "method": "Plane-wave PAW DFT in VASP 6.6.1, at 0 K with no vibrations. rev-vdW-DF2 relaxed the structures, and r²SCAN+rVV10, optB88-vdW and BEEF-vdW are single points on those. The three vdW-DFs use VASP's recommended PAW datasets at 500 eV, and r²SCAN+rVV10 harder ones at 600 eV. The single points have real-space projectors, a dipole correction and on a metal a finer mesh of k-points than the relaxations. Smearing is Gaussian, of 0.15 eV on a metal and otherwise 0.03, and energies are extrapolated to none. At each density, rigid molecules with extended chains were packed from random starts, the learned potential PET-MAD-S with D3 relaxed and varied the best of those, and DFT relaxed the lowest few. The free molecule is the lowest of up to four conformers, with its chain extended. Where a layer seemed to lie too high it had a further start, which was built from a like layer with another tail or on a like face, or came from a longer search on the potential.", "known_errors": "This kind of calculation missed our marks against measured monolayers, each of which was compared at its measured density, or else at the one with the lowest energy per molecule. For 33 layers the change of work function was off by 0.5 to 0.6 eV (69 to 87%, by the functional), mostly too negative, which is about as poor as guessing one value. Only 8 of those were measured from a clean face, and there rev-vdW-DF2 was off by 0.4 eV (56%). The tilts of 22 were off by 23° (109%), mostly too large. The thicknesses of 13 were off by 18%, and the densities of 18 by 19%, both mostly too small. The energies are unchecked. A second, harder search of 55 random layers found a packing over 0.1 eV lower for 3 of them, by up to 0.3 eV (16%). It moved their changes of work function, which depend strongly on the packing, by about 0.14 eV (12%) on average, and by up to 1.6 eV. Finer k-points moved 16 layers' energies by at most 0.02 eV (0.3% on average). The layer is a perfect crystal with at most three molecules in its cell, on a flat face. So small a cell can space the heads unevenly, which overstates a layer's crowding. A real layer has disordered chains, domains and pinholes, and may rebuild the face, as thiolates do on Cu, Ag and Au by binding adatoms. The search started from the stated form of the head, with acidic protons free to move, so another form may be lower. No barrier to forming the layer, or to its falling apart, was calculated. The energies leave out the entropy that a gas loses on binding, and any solvent, so they don't by themselves say which density forms. ", "face": {"name": "bare CoSi₂(111), ending in a Si–Co–Si trilayer", "made": "The slab was cut from the bulk crystal, with 3 Si–Co–Si trilayers. The lowest is held at the bulk's places. It keeps the lattice constants of r²SCAN+rVV10, and was relaxed again in each layer's own cell."}, "molecule": {"formula": "C₁₉H₃₈O₂", "smiles": "OC(=O)CCCCCCCCCCCCCCCCCC", "R": "octadecyl"}, "equation": "R–COOH → RCOO* + ½ H₂", "notation": "* marks what is on the face, and a negative energy is downhill from the clean face and the gas. A tilt is from the face's normal, and the thickness runs from the clean face's highest atom to each molecule's highest, both other than H, and is averaged over the cell's molecules. The change of work function is that of the vacuum level over the face, against that under the slab.", "layers": [{"molecules_per_nm²": 5.47, "area_per_molecule_Å²": 18.3, "molecules_in_the_cell": 2, "k_points": "7×7", "energy_per_area_in_rev-vdW-DF2_eV_per_nm²": -7.1, "work_function_of_the_clean_slab_eV": {"rev-vdW-DF2": 5.3, "r²SCAN+rVV10": 5.33, "optB88-vdW": 5.31, "BEEF-vdW": 5.36}, "thickness_Å": 20.7, "gauche_bonds_within_the_cell's_tails": 0, "each_molecule's_bonds_to_the_face_Å": ["O–Si 1.81, O–Co 2.08", "O–Si 1.74, O–Co 2.17"], "packings_relaxed_with_the_potential": 80, "DFT's_other_packings_above_it_eV_per_molecule": [0.04, 0.1, 0.1]}, {"molecules_per_nm²": 4.1, "area_per_molecule_Å²": 24.4, "molecules_in_the_cell": 2, "k_points": "6×6", "energy_per_area_in_rev-vdW-DF2_eV_per_nm²": -11.0, "work_function_of_the_clean_slab_eV": {"rev-vdW-DF2": 5.31, "r²SCAN+rVV10": 5.34, "optB88-vdW": 5.32, "BEEF-vdW": 5.37}, "thickness_Å": 18.8, "gauche_bonds_within_the_cell's_tails": 0, "each_molecule's_bonds_to_the_face_Å": ["O–Si 1.80, O–Co 2.00", "O–Si 1.85, O–Si 1.87"], "packings_relaxed_with_the_potential": 80, "DFT's_other_packings_above_it_eV_per_molecule": [0.01, 0.12, 0.13]}, {"molecules_per_nm²": 3.28, "area_per_molecule_Å²": 30.5, "molecules_in_the_cell": 2, "k_points": "5×7", "energy_per_area_in_rev-vdW-DF2_eV_per_nm²": -7.9, "work_function_of_the_clean_slab_eV": {"rev-vdW-DF2": 5.32, "r²SCAN+rVV10": 5.34, "BEEF-vdW": 5.37}, "thickness_Å": 15.6, "gauche_bonds_within_the_cell's_tails": 0, "each_molecule's_bonds_to_the_face_Å": ["O–Si 1.84, O–Si 1.85", "O–Si 1.79, O–Co 2.02"], "packings_relaxed_with_the_potential": 80, "DFT's_other_packings_above_it_eV_per_molecule": [0.05, 0.21], "notes_on_the_results": {"doubts": ["optB88-vdW gave no energy, since one of its runs didn't converge or stopped."]}}], "between_the_densities": {"molecules_per_nm²_with_the_lowest_energy_per_molecule": {"rev-vdW-DF2": 4.1, "r²SCAN+rVV10": 4.1, "BEEF-vdW": 4.1}, "one_density_is_within_0.05_eV_of_the_lowest_in_every_method": true, "energy_of_each_added_molecule_eV": {"from 3.28 to 4.10 per nm²": {"rev-vdW-DF2": -3.8, "r²SCAN+rVV10": -4.1, "BEEF-vdW": -2.7}}, "note": "An added molecule's energy is a small difference between two layers, which magnifies their errors several times."}, "structure_of_one_layer": {"molecules_per_nm²": 4.1, "cell_Å": [[3.753, 6.5, 0.0], [-3.753, 6.5, 0.0], [0.0, 0.0, 54.0]], "atoms_Å": ["Si 0.00 6.50 1.00 held", "Co 0.00 2.17 1.77 held", "Si -1.88 7.58 2.53 held", "Si 0.05 8.63 4.04", "Co -1.87 7.58 4.80", "Si -1.82 9.73 5.39", "Si 1.39 7.87 7.42", "Co -0.42 6.71 8.28", "Si -0.53 9.10 8.67", "Si 1.88 3.25 1.00 held", "Co -1.88 5.42 1.77 held", "Si 0.00 4.33 2.53 held", "Si 1.82 5.45 4.07", "Co -0.01 4.34 5.14", "Si -0.13 6.57 5.80", "Si -0.27 10.99 7.02", "Co -2.29 9.97 7.55", "Si 1.63 5.56 8.41", "Si -1.88 3.25 1.00 held", "Co 1.88 5.42 1.77 held", "Si 0.00 10.83 2.53 held", "Si -1.82 5.38 4.05", "Co 0.02 10.82 4.76", "Si -3.71 6.47 5.36", "Si -0.46 4.59 7.43", "Co -2.29 3.54 8.19", "Si -2.56 5.77 8.72", "Si 0.00 0.00 1.00 held", "Co 0.00 8.67 1.77 held", "Si 1.88 7.58 2.53 held", "Si -0.06 2.20 4.08", "Co 1.84 7.59 5.13", "Si -1.98 3.32 5.78", "Si -2.13 7.71 7.12", "Co -4.19 6.74 7.50", "Si -0.29 2.31 8.54", "O 1.75 5.56 10.20", "C 0.81 6.21 10.84", "O -0.20 6.69 10.27", "C 0.99 6.49 12.30", "C 0.97 8.01 12.51", "C 1.06 8.39 13.98", "C 0.96 9.89 14.20", "C 1.04 10.25 15.68", "C 0.94 11.75 15.97", "C 1.01 12.04 17.46", "C 0.91 13.52 17.81", "C 0.99 13.78 19.31", "C 0.89 15.25 19.69", "C 0.97 15.50 21.19", "C 0.87 16.98 21.55", "C 0.96 17.25 23.05", "C 0.85 18.73 23.40", "C 0.94 19.01 24.90", "C 0.84 20.49 25.25", "C 0.94 20.78 26.75", "C 0.83 22.26 27.08", "H 1.93 6.03 12.65", "H 0.16 6.02 12.85", "H 0.04 8.41 12.07", "H 1.78 8.48 11.93", "H 2.01 8.01 14.41", "H 0.25 7.88 14.54", "H 1.76 10.41 13.64", "H 0.01 10.26 13.78", "H 2.00 9.87 16.10", "H 0.24 9.72 16.23", "H -0.02 12.14 15.56", "H 1.74 12.29 15.43", "H 0.21 11.49 17.99", "H 1.96 11.64 17.86", "H 1.72 14.08 17.29", "H -0.04 13.93 17.42", "H 0.19 13.21 19.82", "H 1.94 13.36 19.70", "H -0.07 15.66 19.30", "H 1.69 15.82 19.17", "H 0.17 14.93 21.70", "H 1.92 15.09 21.58", "H -0.09 17.39 21.16", "H 1.67 17.54 21.03", "H 0.16 16.69 23.58", "H 1.91 16.84 23.44", "H -0.10 19.13 23.01", "H 1.65 19.29 22.87", "H 0.15 18.45 25.43", "H 1.90 18.61 25.29", "H 1.64 21.05 24.72", "H -0.12 20.90 24.86", "H 0.14 20.22 27.27", "H 1.89 20.37 27.13", "H 0.91 22.45 28.16", "H -0.13 22.68 26.73", "H 1.63 22.84 26.58", "O 4.67 6.35 10.48", "C 4.39 7.50 10.96", "O 3.94 8.51 10.30", "C 4.60 7.67 12.45", "C 4.61 9.12 12.96", "C 4.77 9.22 14.49", "C 4.71 10.67 14.99", "C 4.80 10.87 16.51", "C 4.70 12.35 16.89", "C 4.78 12.64 18.39", "C 4.67 14.14 18.72", "C 4.75 14.46 20.21", "C 4.63 15.96 20.53", "C 4.72 16.27 22.03", "C 4.62 17.76 22.37", "C 4.71 18.04 23.87", "C 4.60 19.53 24.23", "C 4.70 19.80 25.74", "C 4.59 21.28 26.10", "C 4.68 21.55 27.61", "C 4.58 23.03 27.96", "H 5.54 7.15 12.69", "H 3.81 7.09 12.96", "H 3.67 9.62 12.65", "H 5.42 9.67 12.45", "H 5.73 8.76 14.79", "H 3.99 8.62 14.98", "H 5.51 11.25 14.51", "H 3.76 11.12 14.63", "H 5.75 10.45 16.89", "H 4.00 10.30 17.01", "H 3.75 12.76 16.49", "H 5.51 12.91 16.38", "H 3.97 12.10 18.92", "H 5.72 12.25 18.80", "H 5.47 14.69 18.19", "H 3.72 14.53 18.31", "H 3.95 13.91 20.75", "H 5.70 14.07 20.62", "H 3.68 16.35 20.13", "H 5.43 16.51 20.00", "H 3.92 15.72 22.57", "H 5.68 15.87 22.43", "H 3.66 18.16 21.98", "H 5.41 18.31 21.84", "H 3.92 17.48 24.40", "H 5.67 17.64 24.26", "H 3.65 19.93 23.85", "H 5.40 20.09 23.71", "H 3.90 19.23 26.26", "H 5.65 19.39 26.12", "H 5.39 21.84 25.58", "H 3.64 21.69 25.71", "H 3.88 20.99 28.12", "H 5.63 21.14 28.00", "H 4.65 23.19 29.05", "H 3.62 23.46 27.62", "H 5.39 23.61 27.48"]}, "run_times": ["rev-vdW-DF2 relaxation of a molecule in VASP, with the learned potential PET-MAD-S choosing the steps, 2 runs (59 atoms): 527 to 528 s each on 32 vCPUs (AMD EPYC).", "single points of a molecule in VASP, in rev-vdW-DF2, optB88-vdW, BEEF-vdW (59 atoms): 360 s on 32 vCPUs (Intel Xeon).", "single points of a molecule in VASP, in r²SCAN+rVV10 (59 atoms): 431 s on 32 vCPUs (AMD EPYC).", "rev-vdW-DF2 relaxation of a molecule in VASP, with the learned potential PET-MAD-S choosing the steps (2 atoms): 160 s on 8 vCPUs (AMD EPYC).", "single points of a molecule in VASP, in rev-vdW-DF2, optB88-vdW, BEEF-vdW (2 atoms): 206 s on 8 vCPUs (AMD EPYC).", "single points of a molecule in VASP, in r²SCAN+rVV10 (2 atoms): 183 s on 8 vCPUs (AMD EPYC).", "search over packings with the learned potential PET-MAD-S and D3, 4 runs (143 to 161 atoms): 730 to 1,363 s each on 32 vCPUs (AMD EPYC, Intel Xeon).", "rev-vdW-DF2 relaxation in VASP, with the learned potential PET-MAD-S choosing the steps, 11 runs (143 to 161 atoms): 4,891 to 15,575 s each on 32 vCPUs (AMD EPYC, Intel Xeon).", "rev-vdW-DF2 relaxation in VASP, with the learned potential PET-MAD-S choosing the steps, 7 runs (27 to 45 atoms): 1,650 to 4,975 s each on 16 vCPUs (AMD EPYC).", "single points in VASP, in rev-vdW-DF2, optB88-vdW, BEEF-vdW, 4 runs (143 to 161 atoms): 4,955 to 6,759 s each on 32 vCPUs (AMD EPYC).", "single points in VASP, in r²SCAN+rVV10, 6 runs (27 to 161 atoms): 4,009 to 17,163 s each on 32 vCPUs (AMD EPYC, Intel Xeon).", "single points in VASP, in rev-vdW-DF2, with spin, 3 runs (143 to 161 atoms): 1,588 to 2,687 s each on 32 vCPUs (AMD EPYC).", "single points in VASP, in rev-vdW-DF2, optB88-vdW, BEEF-vdW, 4 runs (27 to 45 atoms): 3,692 to 12,377 s each on 16 vCPUs (AMD EPYC, Intel Xeon)."]}